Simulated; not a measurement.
{"property": "nucleation of a metal on a surface: a small cluster, flat against heaped", "metal": "Mo", "atoms": 3, "substrate": "bare MgO(100)", "series": ["Mo clusters on bare MgO(100), by the number of atoms", "Clusters of 3 atoms on bare MgO(100), by the metal", "Clusters of 3 Mo atoms, by the substrate"], "slab": "The slab was cut from the bulk crystal, with 3 planes, of which the lowest is held. Its back is bare and relaxed. Its cell has 96 atoms.", "method": "Plane-wave PAW DFT, with a dipole correction, a 2×2 k-mesh shifted off Γ and 0.03 eV of Gaussian smearing, from which the energies are extrapolated to none. r²SCAN+rVV10 (cutoff 570 eV) chose the structures. PBEsol (510 eV) and rev-vdW-DF2 (510 eV) relaxed those again wherever they give a value, with no wider search. All are on r²SCAN+rVV10's lattice. In the DFT code each final energy had a search for lower electronic states with collinear spins, which doesn't try every magnetic order. There is no spin–orbit, zero-point or thermal term, and no vibrations were calculated. The free atom is in each method's lowest state, which needn't be the real atom's.", "search": "The learned potentials PET-MAD-S v1.6.0 and PET-OMat-S v1.0.0 (with D3) and a third one relaxed 370 random, grown and altered starts, and any that split or came within 4.3 Å of its periodic image was dropped. r²SCAN+rVV10 at 450 eV on a 1×1 k-mesh shifted off Γ began to relax 11 of their low structures, and went on with 5, of which 3 had the full settings. A potential also chose some of the relaxations' steps, but every structure here ends on DFT's own forces (at most 0.06 eV/Å, or 0.08 in the other relaxed methods).", "definitions": "A cluster is heaped if an atom sits on top of others, or stands over 1.2 Å above one and clearly further from the slab, so an upright one counts. Any other is called flat, and can be tilted, puckered or even three-dimensional. Either may be a saddle. One under which a bond of the slab has parted counts apart, as reacted. Reactions, alloying and defects weren't searched for. But for their difference, the energies are of the lower of flat and heaped, and a positive binding is a gain.", "known_errors": "This method missed our own marks against measurements. In r²SCAN+rVV10, dimers' binding on metals had a median error of 47% (0.09 eV; always guessing the measured median gives 34%), too strong in 6 of 14, with the right sign in 10 of 11 changes over 0.1 eV. Lone atoms' binding, nearly all on metals, had a median error of 26% (0.53 eV; always guessing the measured median gives 15%), too strong in 21 of 26, with the right sign in 48 of 62 changes over 0.1 eV. Whether the flat cluster of six is the lower gave the observed wetting in 50 of 59 pairs, and wrongly said 'wets' in 9 and 'does not wet' in 0, while guessing that metals alone are wetted gets 50. No nitride, silica or passivated face was among these. A search of twice the effort from another seed, on 25 random pairs of this sort, ended over 0.1 eV lower for 8 of 129 structures and as much higher for 1 (by at most 1.2 eV, or 11% of that one's binding against free atoms). It found 6 forms that the first hadn't, and missed 3. With a denser mesh (and a metal one layer thicker) or a wider sheet, the binding per atom of 12 clusters of four against free atoms moved by at most 0.09 eV (2%). Heaped less flat moved by at most 0.11 eV (10% of its mean size), but for one case whose new search missed the lowest heap, by 2.0 eV.", "energies_eV": {"binding per atom, against lone adatoms": {"r²SCAN+rVV10": 1.66, "PBEsol": 2.81, "rev-vdW-DF2": 2.59}, "binding of the last atom, against a lone adatom": {"r²SCAN+rVV10": 2.11, "PBEsol": 3.6, "rev-vdW-DF2": 3.22}, "energy per atom over the bulk metal": {"r²SCAN+rVV10": 3.69, "PBEsol": 3.72, "rev-vdW-DF2": 3.58}, "binding per atom, against free atoms": {"r²SCAN+rVV10": 2.3, "PBEsol": 3.4, "rev-vdW-DF2": 3.18}}, "agreement_on_the_sign": {"binding per atom, against lone adatoms": "all 3 methods agree"}, "forms_not_found": {"heaped": "Of the heaped structures that r²SCAN+rVV10 followed, 3 became flat."}, "structures_in_r²SCAN+rVV10": {"surface_cell_ang": [[11.87, 0.0], [0.0, 11.87]], "flat": {"shape": "planar", "raised_atoms": 0, "distances_between_neighbours_ang": [2.21, 2.22, 2.22], "each_atom's_nearest_in_the_slab_ang": ["O 2.16", "Mg 2.97", "O 2.16"], "heights_over_the_clean_slab's_highest_atom_but_H_ang": [2.25, 2.95, 2.25], "largest_move_of_a_slab_atom_but_H_ang": 0.16, "bader_charge_e": -0.14, "atoms'_Hirshfeld_moments_muB": [0.5, 0.6, 0.5], "moment_of_the_cell_muB": 2.0, "highest_filled_and_lowest_empty_level_on_the_mesh_from_the_vacuum_eV": [-3.52, -2.73], "binding_within_the_cluster_lifted_off_and_frozen_eV": 3.88, "binding_of_that_frozen_cluster_to_the_slab_eV": 3.02, "distance_to_its_periodic_image_ang": 9.7, "atoms_from_its_middle_ang": ["Mo 0.60 1.10 -0.24", "Mo -1.19 0.01 0.47", "Mo 0.59 -1.11 -0.23"], "nearest_slab_atoms_ang": ["O 0.60 1.54 -2.35", "O 0.59 -1.55 -2.35", "Mg 2.20 0.00 -2.44", "Mg -1.03 -0.01 -2.49", "Mg -0.95 3.00 -2.45", "Mg -0.95 -3.01 -2.46", "Mg 2.12 3.02 -2.54", "Mg 2.12 -3.02 -2.53"]}}, "lone_adatom": {"binding_against_the_free_atom_eV": {"r²SCAN+rVV10": 0.64, "PBEsol": 0.59, "rev-vdW-DF2": 0.6}, "in_r²SCAN+rVV10": {"each_atom's_nearest_in_the_slab_ang": ["O 2.46"], "heights_over_the_clean_slab's_highest_atom_but_H_ang": [2.51], "largest_move_of_a_slab_atom_but_H_ang": 0.05, "bader_charge_e": -0.03, "atoms'_Hirshfeld_moments_muB": [5.5], "moment_of_the_cell_muB": 6.0, "highest_filled_and_lowest_empty_level_on_the_mesh_from_the_vacuum_eV": [-3.63, -2.05]}}, "free_atom's_unpaired_electrons": {"r²SCAN+rVV10": 6.0, "PBEsol": 6.0, "rev-vdW-DF2": 6.0, "HSE06+D3(BJ)": 6.0}, "bulk_metal_cohesive_energy_eV": {"r²SCAN+rVV10": 5.99, "PBEsol": 7.12, "rev-vdW-DF2": 6.76}, "clean_slab_in_r²SCAN+rVV10": {"band_edges_from_the_vacuum_on_a_2x2_mesh_through_Gamma_eV": [-5.46, -1.36]}, "other_runs": "Those of the lone adatom, the clean slab and the other references are in this pair's record of two atoms, and each smaller cluster's in its own.", "run_times": ["relaxations with a learned potential, and not DFT, 3 runs (99 atoms): 1 to 21 s each on one shared H100.", "search for a cluster's structures on the learned potential PET-MAD-S v1.6.0 (99 atoms): 626 s on 8 vCPUs (AMD EPYC).", "search for a cluster's structures on the learned potential PET-OMat-S v1.0.0 (99 atoms): 358 s on 8 vCPUs (AMD EPYC).", "r²SCAN+rVV10 points of a first look at a cluster, in the DFT code, 4 runs (99 atoms): 358 to 688 s each on 8 vCPUs (AMD EPYC).", "r²SCAN+rVV10 points of a first look at a cluster (first steps chosen on PET-OMat-S v1.0.0, corrected to them), in the DFT code, 4 runs (99 atoms): 200 to 324 s each on 8 vCPUs (AMD EPYC).", "r²SCAN+rVV10 points of a first look at a cluster (first steps chosen on PET-MAD-S v1.6.0, corrected to them), in the DFT code, 3 runs (99 atoms): 505 to 695 s each on 8 vCPUs (AMD EPYC).", "r²SCAN+rVV10 points that relax a cluster (first steps chosen on PET-MAD-S v1.6.0, corrected to them), in the DFT code (99 atoms): 160 s on 8 vCPUs (AMD EPYC).", "r²SCAN+rVV10 points that relax a cluster, in the DFT code, 3 runs (99 atoms): 181 to 1,270 s each on 8 vCPUs (AMD EPYC).", "r²SCAN+rVV10 points that relax a cluster (first steps chosen on PET-OMat-S v1.0.0, corrected to them), in the DFT code (99 atoms): 473 s on 8 vCPUs (AMD EPYC).", "r²SCAN+rVV10 points that relax a cluster, with the search for lower states (first steps chosen on PET-MAD-S v1.6.0, corrected to them), in the DFT code (99 atoms): 898 s on 16 vCPUs (AMD EPYC).", "r²SCAN+rVV10 points that relax a cluster, with the search for lower states, in the DFT code, 2 runs (99 atoms): 548 to 1,818 s each on 16 vCPUs (AMD EPYC).", "PBEsol points that relax a cluster, with the search for lower states (first steps chosen on PET-MAD-S v1.6.0, corrected to them), in the DFT code (99 atoms): 495 s on 16 vCPUs (AMD EPYC).", "rev-vdW-DF2 points that relax a cluster, with the search for lower states (first steps chosen on PET-MAD-S v1.6.0, corrected to them), in the DFT code (99 atoms): 402 s on 16 vCPUs (AMD EPYC).", "r²SCAN+rVV10 single points of a cluster lifted off its slab, with the search for lower states, in the DFT code (3 atoms): 266 s on 8 vCPUs (AMD EPYC)."]}